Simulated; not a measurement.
{"series": "Adsorption of OHx on fluorinated rutile GeO₂(110), with 5.6 terminal F and 5.6 bridging F per nm²", "what_changes": "the number of H", "about": "These values are gathered from the members' own records, and the series may have further members that aren't given here. A pair of members is compared in the methods that have both. The methods disagree on it if two put it in opposite orders, each by more than any stated margin, and it's otherwise too close to tell if one is within that margin. Signs are counted likewise. A percentage is null where the mean size is within the margin. Agreement between methods doesn't show that they're right.", "quantities": [{"quantity": "adsorption energy, in eV", "methods_and_checks": ["Plane-wave PAW DFT, with one adsorbate in a periodic slab's cell. A learned potential proposed the poses, r²SCAN+rVV10 relaxed the best, and the other functionals took its lowest structure, which they relaxed again on metals and left as it was elsewhere, so another form may be lower in them. Each value is for the lowest structure found in which the adsorbate stays whole, counted from the clean slab and the free adsorbate, and is negative for binding. A member that reacted in every start, or in effect in its lowest structure, is missing. Reactions weren't searched for and no barrier was calculated, so a member with no remark on a lower product may be only metastable too. Members can also differ in their cell, as each one's coverage shows, and unlike surfaces in their slab's thickness and in how fully they're ended."], "members": [{"member": "O", "note": "0.9 per nm²; O bonded to the surface's Ge at 1.77 Å, reaching below the outermost atoms; its class is unchecked against measurements", "r²SCAN+rVV10": -0.49, "rev-vdW-DF2": -0.63, "RPBE-D3": -0.08, "HSE06-D3": -0.33, "ωB97M-V": -0.39}, {"member": "OH", "note": "0.9 per nm²; hydrogen-bonded; its class is unchecked against measurements", "r²SCAN+rVV10": -0.32, "rev-vdW-DF2": -0.26, "RPBE-D3": -0.23, "HSE06-D3": -0.26, "ωB97M-V": -0.29}, {"member": "H2O", "note": "0.9 per nm²; hydrogen-bonded; its class is unchecked against measurements", "r²SCAN+rVV10": -0.35, "rev-vdW-DF2": -0.28, "RPBE-D3": -0.25, "HSE06-D3": -0.29, "ωB97M-V": -0.32}], "agreement": {"margin": 0.05, "all methods": {"on_each_member's_sign": {"agree": 3, "disagree": 0}, "on_each_pair's_order": {"agree": 0, "disagree": 2, "too_close_to_tell": 1}}, "rev-vdW-DF2 against r²SCAN+rVV10": {"on_each_member's_sign": {"agree": 3, "disagree": 0}, "on_each_pair's_order": {"agree": 2, "disagree": 0, "too_close_to_tell": 1}, "mean_difference": -0.00333, "mean_absolute_difference_as_percent_of_the_mean_size": 23.3, "mean_absolute_difference_in_changes_between_members_as_percent_of_their_mean_size": 123.5}, "RPBE-D3 against r²SCAN+rVV10": {"on_each_member's_sign": {"agree": 3, "disagree": 0}, "on_each_pair's_order": {"agree": 0, "disagree": 2, "too_close_to_tell": 1}, "mean_difference": 0.2, "mean_absolute_difference_as_percent_of_the_mean_size": 51.7, "mean_absolute_difference_in_changes_between_members_as_percent_of_their_mean_size": 188.2}, "HSE06-D3 against r²SCAN+rVV10": {"on_each_member's_sign": {"agree": 3, "disagree": 0}, "on_each_pair's_order": {"agree": 1, "disagree": 0, "too_close_to_tell": 2}, "mean_difference": 0.0933, "mean_absolute_difference_as_percent_of_the_mean_size": 24.1, "mean_absolute_difference_in_changes_between_members_as_percent_of_their_mean_size": 58.8}, "ωB97M-V against r²SCAN+rVV10": {"on_each_member's_sign": {"agree": 3, "disagree": 0}, "on_each_pair's_order": {"agree": 2, "disagree": 0, "too_close_to_tell": 1}, "mean_difference": 0.0533, "mean_absolute_difference_as_percent_of_the_mean_size": 13.8, "mean_absolute_difference_in_changes_between_members_as_percent_of_their_mean_size": 41.2}}}]}